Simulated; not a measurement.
{"film": "amorphous In–Ga–Zn oxide (In:Ga:Zn = 4:1:1)", "defect": "one added O", "series": "Added O atoms in amorphous In–Ga–Zn oxide (In:Ga:Zn = 4:1:1), from site to site", "method": "Plane-wave PAW DFT in our DFT code, at the one k-point (¼, ¼, ¼) and at the film's own fixed lattice. r²SCAN found the structures, with the middle of a smooth cutoff at 330 eV in the searches and then at 540 eV. HSE06, DD-PBE0 and HISS are single points at those structures, at 510 eV. DD-PBE0 has 1/ε∞ = 0.257 of exact exchange, by the film's calculated ε∞, and HISS is a double range-separated hybrid. An even number of electrons was relaxed without spin, and then tested for a lower magnetic state in r²SCAN, but in the hybrids only at a peroxide's saddles with a narrow gap. \"HSE06, relaxed\" is no single point, but has each structure converged again in HSE06. At each charge DFT relaxed starting structures about the site. Where a first round of those gave a form of the wanted sort, with an even number of electrons, a learned potential proposed more. The lowest form of that sort was taken, which needn't be the lowest in the cell. Where hops were searched, it then settled, step by step, into any lower minimum that it reaches with its charge kept, either over less than 0.2 eV or, if that minimum is no hop away, by a way no higher than its lowest hop. The film wasn't annealed about it. At −2 the added O is an oxide ion like the rest, and is taken to be the one that is left over when all O are matched to the perfect film's sites by the least movement. At 0 two O are bonded, as a peroxide. The first starts lay within about 3.5 Å of the chosen O, and were followed wherever they relaxed to. The charge −1, which has one hole within 4.2 Å of the added O, was searched from their forms. A single hole counts as trapped if two atoms have at least 0.45 of its spin in r²SCAN, by Hirshfeld's moments. r²SCAN tends to spread a hole, and to distort the film too little about it. It may find none where a hybrid would, and the hybrids' single points may bind one too weakly. That, or a missed form, would make the correlation energy U too low. So a hole was also relaxed in HSE06 directly, with the metals pushed back from one O near the defect, and the spin set there. It began from r²SCAN's lowest minimum, or from the form with no hole, and r²SCAN's starts may include its result. In \"HSE06, relaxed\", levels and comparisons between sites take the lower of the two forms, unless that hole went over 4.2 Å away. Where it's over 0.1 eV the lower, those comparisons leave out the other methods' values that involve this charge, as a film's means always do. They leave out those values in every method where HSE06's hole didn't stay at the defect, and r²SCAN's lies over 0.2 eV above one that spread or went elsewhere. A hop moves the defect by over 1.5 Å, or changes which anions are bonded to each other. It keeps its charge all the way, and in r²SCAN has a barrier back of at least 0.15 eV. Ways on which the charge leaves for a band weren't aimed at, and don't count. An oxide ion often moves by pushing on the next, so any O within 3 Å of it may make that move. But where the spare's own place moves no more than 1.5 Å, it's called a rearrangement, and isn't ranked among the ion's hops. A peroxide's paths were searched without spin, so a lower one on which its two holes part would be missed. A hop's barrier is r²SCAN's highest saddle over the start, with no zero-point energy or correction for images. Where it has several, those within 0.1 eV of that one were tested too, and some lower ones, as where its prefactor is large. So was every saddle at which a peroxide's bond is over 1.6 Å long, or shared with a third O, as the hybrids raise those. Its rate adds the waiting time over any of them that lengthens the wait by a quarter or more in some method. An untested one may still be the slowest. A rate is along that one way, and counts no time in any minimum but the start. A hop's end may fall further. A single hop may be undone, so these aren't the activation energies of diffusion. Climbing-image nudged elastic bands (NEBs) ran towards the likeliest neighbouring minima. A saddle was sought at each hump, and any that converged was relaxed down both sides, until saddles, or NEBs with no hump, joined the two ends, or a few rounds had run. The lowest hops found are given, with each sort of end in turn. Rates are from harmonic transition-state theory with quantum modes and no thermal expansion, times Skodje and Truhlar's tunnelling factor for a parabolic barrier. A prefactor is one saddle's rate divided by exp(−barrier/kT), so it includes the zero-point energy, which the barrier leaves out. Every method's rate has r²SCAN's prefactor, in which any other mode within 15 cm⁻¹ of zero counts as 15. The modes are the whole cell's, at the lower cutoff. Structures and charges are r²SCAN's. A way that was still unjoined after a few rounds of NEBs was dropped, unless those put it under every joined hop, in which case more were run. In, Ga and Zn count as bonded to O, F or N within 2.65, 2.35 and 2.5 Å, and to Cl within 0.35 more. Two anions are bonded within 2.1 Å, or 2.3 with Cl. A metal's count of O leaves out an added O₂. Its bond to O is broken or made if it passes that length by 0.15 Å on both sides.", "film's_making": "The film is modelled by 7 cubic, periodic and stoichiometric cells of 174 atoms, with no surface and no hydrogen of their own. A learned potential cooled each from a melt, at 10 K/ps from 1,900 to 700 K, at no pressure. 1 more of this film's cells was dropped for beginning to crystallise. r²SCAN relaxed the cells to zero pressure, though a cube keeps a shear stress of about 1 GPa, and aged them: it put a vacancy (neutral, and +2) or a proton at each O, or a hydride beside each metal atom, relaxed, undid that and relaxed again, and kept any form that was over 0.04 eV lower with no O–O or metal–metal bond. A wider search can still find lower ones. A sputtered or ALD film isn't made so, and its structure may differ.", "known_errors": "At 14 sites of seven such defects in two compositions, r²SCAN's search was repeated with about twice the starts and paths. Two, of F and Cl in an O's place, found lower starts and hadn't ended. Of the others' 14 lowest barriers, eight stayed within 0.05 eV, and six fell, by 3 to 23%, so a lower hop is often missed. Converged again in cells four times as large, in r²SCAN at the lower cutoff, 13 barriers moved by 0.06 eV (root mean square; 4% of their mean), and one of them by about 20%. Another, which moves 26 atoms, didn't converge there. At the same structures, 94 r²SCAN barriers, none of them O₂'s, differed in VASP by 0.05 eV (root mean square; 4% of their mean), and the oxide ion's by 9%. Against the RPA at the same structures, 131 barriers of F, Cl, N₂ and the oxide ion differed by 8% in r²SCAN, 4% in HSE06, 5% in DD-PBE0 and 14% in HISS (root mean squares, over their mean of 1.3 eV). But 31 of a peroxide were on average 5% under the RPA's in r²SCAN, and 28% over it in HSE06, 33% in DD-PBE0 and 55% in HISS. These defects' prefactors weren't tested, and nor was the harmonic approximation.", "lab_check": "We know of no measured barrier or rate that is surely this defect's, so these values are unchecked.", "cell": {"atoms": "In48 Ga12 Zn12 O102", "side_Å": 13.23, "film's_density_g/cm³": 6.37}, "site": "cell 2, site 136, an O that was chosen at random, apart from its cell's others", "charges": [{"charge": "−2", "start": {"it_is": "an oxide ion", "its_anions": [{"atom": "O", "its_metals_(and_how_many_O_each_has)": "Ga at 1.86 Å (4 O), In at 2.09 Å (6 O), In at 2.10 Å (5 O)", "Bader_charge_e": -1.31}]}, "other_charges'_lowest_forms,_with_electrons_at_the_conduction_edge": {"0": {"away_Å": 6.6, "over_this_start,_with_that_move_but_no_barrier_eV": {"r²SCAN": 1.12, "HSE06": 1.29, "DD-PBE0": 1.95, "HISS": 2.04, "HSE06, relaxed": 1.37}}, "−1": {"away_Å": 7.4, "over_this_start,_with_that_move_but_no_barrier_eV": {"r²SCAN": 0.72, "HSE06": 1.04, "DD-PBE0": 1.37, "HISS": 1.45, "HSE06, relaxed": 1.09}}}, "search": "22 relaxations at neighbouring places, 18 NEBs and 17 saddles, some of which may be the same", "hops": [{"hop": "the spare oxide ion moves on", "the_spare's_place_moves,_whichever_O_takes_it,_by_Å": 5.08, "saddles_on_the_way": 2, "film's_change": {"furthest_move": "O by 2.41 Å", "move_over_0.5_Å": "5 O, 1 Zn and 1 Ga", "bonds_broken": "2 In–O, 1 Ga–O and 1 Zn–O", "bonds_made": "5 In–O, 1 Ga–O and 1 Zn–O"}, "saddle": {"its_unstable_mode_moves_most": "O", "moving_O's_metals": "In at 2.04 Å (5 O), In at 2.06 Å (6 O)", "atoms_within_3.5_Å_of_the_moving_O_xyz": "O 0.00 0.00 0.00; In -0.71 -1.82 0.57; In 1.93 0.71 -0.03; Ga -0.57 0.73 2.27; O -2.06 -0.21 1.64; O 1.35 0.38 2.30; O 0.91 2.69 -0.30; O -0.57 -2.44 -1.58; O -2.07 1.98 -1.52; In -3.15 0.84 0.02; O -0.75 2.52 1.94; O 1.11 0.27 -3.08; Ga -0.59 3.03 -1.22; In 1.23 -1.69 -2.59; O 3.25 -0.98 -0.09; O 0.74 -3.30 0.80", "imaginary_wavenumber_cm⁻¹": 122}, "end": {"it_is": "an oxide ion", "its_anions": [{"atom": "O", "its_metals_(and_how_many_O_each_has)": "In at 2.05 Å (6 O), In at 2.10 Å (6 O), In at 2.11 Å (5 O)", "Bader_charge_e": -1.27}]}, "end_over_the_start_eV": {"r²SCAN": -0.43, "HSE06": -0.46, "DD-PBE0": -0.46, "HISS": -0.48, "HSE06, relaxed": -0.49}, "barrier_eV": {"r²SCAN": 0.52, "HSE06": 0.55, "DD-PBE0": 0.56, "HISS": 0.68, "HSE06, relaxed": 0.56}, "barrier's_range_across_methods": {"eV": 0.16, "percent_of_their_mean": 28}, "zero-point_change_eV": -0.04, "other_saddles_that_slow_it": [{"over_r²SCAN's_highest_eV": {"r²SCAN": -0.01, "HSE06": -0.02, "DD-PBE0": -0.02, "HISS": -0.02}, "imaginary_wavenumber_cm⁻¹": 60, "zero-point_change_eV": -0.03, "prefactor_THz": {"100 °C": 13.0, "250 °C": 12.0, "400 °C": 11.0}}], "rates": {"100 °C": {"prefactor_THz": 14.0, "log10_of_the_rate_per_second": {"r²SCAN": 5.8, "HSE06": 5.5, "DD-PBE0": 5.3, "HISS": 3.7, "HSE06, relaxed": 5.4}, "range_in_decades": 2.1}, "250 °C": {"prefactor_THz": 12.0, "log10_of_the_rate_per_second": {"r²SCAN": 7.8, "HSE06": 7.6, "DD-PBE0": 7.4, "HISS": 6.3, "HSE06, relaxed": 7.5}, "range_in_decades": 1.5}, "400 °C": {"prefactor_THz": 11.0, "log10_of_the_rate_per_second": {"r²SCAN": 8.9, "HSE06": 8.7, "DD-PBE0": 8.6, "HISS": 7.7, "HSE06, relaxed": 8.6}, "range_in_decades": 1.2}}, "notes": ["Its rates count the other saddle given too, while the barrier and the prefactor beside them are those of r²SCAN's highest alone. A height over it is from single points at both saddles, as the search left them, with spin tested only at a narrow gap. Relaxed HSE06 takes HSE06's."]}, {"hop": "the spare oxide ion moves on", "the_spare's_place_moves,_whichever_O_takes_it,_by_Å": 8.08, "saddles_on_the_way": 1, "film's_change": {"furthest_move": "O by 1.98 Å", "move_over_0.5_Å": "9 O, 4 In and 1 Zn", "bonds_broken": "13 In–O and 2 Zn–O", "bonds_made": "11 In–O and 1 Ga–O"}, "saddle": {"its_unstable_mode_moves_most": "O", "moving_O's_metals": "In at 2.05 Å (5 O), In at 2.37 Å (6 O), In at 2.39 Å (6 O), In at 2.62 Å (6 O)", "atoms_within_3.5_Å_of_the_moving_O_xyz": "O 0.00 0.00 0.00; In 0.71 -0.30 -1.90; In -0.27 -1.63 1.70; In -2.37 0.08 0.25; In 2.15 0.82 1.26; O 0.97 -0.32 2.65; O -1.89 -2.16 0.47; O -1.89 0.10 2.29; Zn -0.37 1.30 2.84; O 3.10 -0.67 0.04; O -2.41 2.12 -0.26; O -2.67 -0.35 -1.83; In -0.92 2.80 -1.47; O 2.22 1.08 -2.19; O -0.32 1.47 -2.98; O 1.27 -2.97 0.89; O 0.80 3.23 -0.43", "imaginary_wavenumber_cm⁻¹": 50}, "end": {"it_is": "an oxide ion", "its_anions": [{"atom": "O", "its_metals_(and_how_many_O_each_has)": "In at 2.15 Å (6 O), In at 2.23 Å (5 O), In at 2.23 Å (6 O)", "Bader_charge_e": -1.29}]}, "end_over_the_start_eV": {"r²SCAN": 0.28, "HSE06": 0.33, "DD-PBE0": 0.34, "HISS": 0.36, "HSE06, relaxed": 0.34}, "barrier_eV": {"r²SCAN": 0.62, "HSE06": 0.7, "DD-PBE0": 0.72, "HISS": 0.99, "HSE06, relaxed": 0.69}, "barrier's_range_across_methods": {"eV": 0.37, "percent_of_their_mean": 49}, "zero-point_change_eV": -0.13, "rates": {"100 °C": {"prefactor_THz": 13000.0, "log10_of_the_rate_per_second": {"r²SCAN": 7.7, "HSE06": 6.7, "DD-PBE0": 6.4, "HISS": 2.8, "HSE06, relaxed": 6.8}, "range_in_decades": 4.9}, "250 °C": {"prefactor_THz": 8300.0, "log10_of_the_rate_per_second": {"r²SCAN": 9.9, "HSE06": 9.2, "DD-PBE0": 9.0, "HISS": 6.4, "HSE06, relaxed": 9.3}, "range_in_decades": 3.5}, "400 °C": {"prefactor_THz": 6800.0, "log10_of_the_rate_per_second": {"r²SCAN": 11.2, "HSE06": 10.6, "DD-PBE0": 10.5, "HISS": 8.4, "HSE06, relaxed": 10.7}, "range_in_decades": 2.7}}, "notes": ["Its prefactor is unusually large, as the modes are much softer at the saddle. The harmonic rate may be too high.", "Much of the cell rearranges on the way, so its barrier and prefactor may depend strongly on the cell's size."]}], "barriers_of_the_other_hops_that_were_found,_in_r²SCAN_at_the_lower_cutoff_eV": [0.84, 1.12, 1.69, 2.29], "notes": ["r²SCAN's search also met a minimum 0.43 eV under the start, with the defect 5.1 Å away and 7 of the atoms moved by over 0.5 Å."]}, {"charge": "0", "start": {"it_is": "a peroxide ion", "bonds": ["O–O at 1.515 Å"], "its_anions": [{"atom": "O", "its_metals_(and_how_many_O_each_has)": "In at 2.21 Å (6 O), In at 2.24 Å (6 O)", "Bader_charge_e": -0.68}, {"atom": "O", "its_metals_(and_how_many_O_each_has)": "In at 2.16 Å (6 O), In at 2.19 Å (6 O), In at 2.36 Å (6 O)", "Bader_charge_e": -0.77}]}, "other_charges'_lowest_forms,_with_electrons_at_the_conduction_edge": {"−1": {"away_Å": 1.7, "over_this_start,_with_that_move_but_no_barrier_eV": {"r²SCAN": -0.4, "HSE06": -0.25, "DD-PBE0": -0.58, "HISS": -0.59, "HSE06, relaxed": -0.27}}, "−2": {"away_Å": 6.6, "over_this_start,_with_that_move_but_no_barrier_eV": {"r²SCAN": -1.12, "HSE06": -1.29, "DD-PBE0": -1.95, "HISS": -2.04, "HSE06, relaxed": -1.37}}}, "search": "36 relaxations at neighbouring places, 18 NEBs and 24 saddles, some of which may be the same", "hops": [{"hop": "the O–O bond passes to another pair of O", "saddles_on_the_way": 1, "film's_change": {"furthest_move": "O by 1.49 Å", "move_over_0.5_Å": "2 O", "bonds_broken": "1 In–O", "bonds_made": "1 In–O"}, "saddle": {"its_unstable_mode_moves_most": "O", "bonds": ["O–O at 1.973 Å", "O–O at 1.984 Å"], "its_anions": [{"atom": "O", "its_metals_(and_how_many_O_each_has)": "In at 2.17 Å (6 O), In at 2.40 Å (6 O)", "Bader_charge_e": -0.66}, {"atom": "O", "its_metals_(and_how_many_O_each_has)": "In at 2.13 Å (5 O), In at 2.16 Å (5 O), In at 2.17 Å (5 O)", "Bader_charge_e": -1.05}, {"atom": "O", "its_metals_(and_how_many_O_each_has)": "In at 2.09 Å (6 O), In at 2.16 Å (6 O), In at 2.27 Å (6 O)", "Bader_charge_e": -1.05}], "moving_O's_metals": "In at 2.17 Å (6 O), In at 2.40 Å (6 O)", "atoms_within_3.5_Å_of_the_moving_O_xyz": "O 0.00 0.00 0.00; O -1.44 -1.28 0.41; O 1.47 0.87 -1.01; In 0.29 -0.46 -2.10; In 1.58 0.60 1.69; O 2.63 -0.97 0.65; O -1.06 1.16 -2.55; In -1.40 2.47 -1.05; O 0.19 3.08 0.11; O 0.35 -0.51 3.07; In -0.88 -1.94 2.35; In -3.20 -0.04 0.75; O 1.33 -2.31 -1.95", "imaginary_wavenumber_cm⁻¹": 359}, "end": {"it_is": "a peroxide ion", "bonds": ["O–O at 1.508 Å"], "its_anions": [{"atom": "O", "its_metals_(and_how_many_O_each_has)": "In at 2.22 Å (6 O), In at 2.57 Å (6 O)", "Bader_charge_e": -0.71}, {"atom": "O", "its_metals_(and_how_many_O_each_has)": "In at 2.19 Å (6 O), In at 2.24 Å (6 O), In at 2.26 Å (6 O)", "Bader_charge_e": -0.76}]}, "end_over_the_start_eV": {"r²SCAN": 0.04, "HSE06": 0.13, "DD-PBE0": 0.14, "HISS": 0.24, "HSE06, relaxed": 0.13}, "barrier_eV": {"r²SCAN": 0.81, "HSE06": 1.21, "DD-PBE0": 1.23, "HISS": 1.54, "HSE06, relaxed": 1.2}, "barrier's_range_across_methods": {"eV": 0.73, "percent_of_their_mean": 61}, "zero-point_change_eV": -0.06, "rates": {"100 °C": {"prefactor_THz": 33.0, "log10_of_the_rate_per_second": {"r²SCAN": 2.6, "HSE06": -2.8, "DD-PBE0": -3.1, "HISS": -7.3, "HSE06, relaxed": -2.7}, "range_in_decades": 9.9}, "250 °C": {"prefactor_THz": 25.0, "log10_of_the_rate_per_second": {"r²SCAN": 5.6, "HSE06": 1.8, "DD-PBE0": 1.5, "HISS": -1.4, "HSE06, relaxed": 1.8}, "range_in_decades": 7.0}, "400 °C": {"prefactor_THz": 22.0, "log10_of_the_rate_per_second": {"r²SCAN": 7.3, "HSE06": 4.3, "DD-PBE0": 4.1, "HISS": 1.8, "HSE06, relaxed": 4.4}, "range_in_decades": 5.5}}}], "barriers_of_the_other_hops_that_were_found,_in_r²SCAN_at_the_lower_cutoff_eV": [1.3, 1.34, 1.56, 1.89, 2.23], "notes": ["r²SCAN's search also met a minimum 0.12 eV under the start, with the defect 4.3 Å away and 3 of the atoms moved by over 0.5 Å.", "In r²SCAN, HSE06, DD-PBE0, HISS and relaxed HSE06, another charge's lowest form lies under the top of every hop that was found, so it may sooner change its charge in a film that has free electrons. Doing so in place may take more."]}], "note_on_the_runs": "A run of rough relaxations has up to four, with the time of all and the steps of the longest.", "run_times": ["rough r²SCAN relaxations of a search, in our DFT code, 15 runs (175 atoms): 221 to 1,259 s each on 4 vCPUs (AMD EPYC, AMD EPYC 9755, Intel Xeon).", "rough r²SCAN bands, with their saddles and descents, in our DFT code, 36 runs (175 atoms): 242 to 7,128 s each on 4 vCPUs (AMD EPYC, AMD EPYC 9755, Intel Xeon).", "r²SCAN saddle search and single point, in our DFT code, 3 runs (175 atoms): 320 to 455 s each on 8 vCPUs (AMD EPYC).", "single points in HSE06, DD-PBE0, HISS, with the search for lower states, in our DFT code, 6 runs (175 atoms): 40 to 48 s each on one H100.", "HSE06 saddle search and single point, in our DFT code, 3 runs (175 atoms): 33 to 42 s each on one H100.", "r²SCAN relaxation and single point, in our DFT code, 3 runs (175 atoms): 221 to 299 s each on 8 vCPUs (AMD EPYC).", "HSE06 relaxation and single point, in our DFT code, 3 runs (175 atoms): 22 to 28 s each on one H100.", "the whole cell's rough r²SCAN force constants, by finite differences, in our DFT code, 6 runs (175 atoms): 203 to 263 s each on one H100.", "single points in r²SCAN, HSE06, DD-PBE0, HISS, with the search for lower states, in our DFT code, 2 runs (175 atoms): 43 to 65 s each on one H100."]}